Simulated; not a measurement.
{"material": "Pd2ScAl", "structure_type": "Heusler", "space_group": "Fm-3m (225)", "method": "Plane-wave PAW DFT, on a perfect, fully ordered crystal. r²SCAN, PBEsol and RPBE each relaxed it at 0 K within its space group, and searched its primitive cell for a lower electronic or magnetic state. Each keeps its own lattice. The main method is r²SCAN, whose lattice and moments any further method takes, with no such search. Spin–orbit coupling is left out unless it's named. The values are thermal means at 295 K over the interpolated bands' Fermi surface, of both spins. ρλ is the resistivity times the mean free path if every state has the same path, and at equal specularity and reflection a lower one usually means that walls and grain boundaries cost less. Its mean is that of the mean conductivity. The ballistic conductance is per area of the named plane. Sheets are counted in the double-zone scheme where the space group sticks bands together. A separate HSE06 run did search for a lower state, and the doubts give its result. These values have no lab check of their own.", "conventional_cell_by_method": {"r²SCAN": {"a_A": 6.3428}, "PBEsol": {"a_A": 6.3041}, "RPBE": {"a_A": 6.4423}}, "primitive_cell_in_r²SCAN": {"vectors_A": [[0.0, 3.1714, 3.1714], [3.1714, 0.0, 3.1714], [3.1714, 3.1714, 0.0]], "fractional_sites": [["Sc", 0.5, 0.5, 0.5], ["Al", 0.0, 0.0, 0.0], ["Pd", 0.25, 0.25, 0.25], ["Pd", 0.75, 0.75, 0.75]]}, "doubts": ["Some of these results are doubtful; see the notes after them."], "by_method": {"r²SCAN": {"rho_lambda_1e-16_ohm_m2": 9.62, "ballistic_conductance_1e15_S_m2": {"(001)": 0.681, "(110)": 0.784, "(111)": 0.852, "mean over all planes": 0.779}, "area_of_both_spins_per_A2": 31.8, "mean_speed_1e5_m_s": 6.95, "states_per_eV_and_atom": 0.466}, "PBEsol": {"rho_lambda_1e-16_ohm_m2": 9.61, "ballistic_conductance_1e15_S_m2": {"(001)": 0.673, "(110)": 0.785, "(111)": 0.857, "mean over all planes": 0.78}, "area_of_both_spins_per_A2": 31.8, "mean_speed_1e5_m_s": 6.57, "states_per_eV_and_atom": 0.486}, "RPBE": {"rho_lambda_1e-16_ohm_m2": 9.83, "ballistic_conductance_1e15_S_m2": {"(001)": 0.676, "(110)": 0.768, "(111)": 0.83, "mean over all planes": 0.763}, "area_of_both_spins_per_A2": 31.1, "mean_speed_1e5_m_s": 6.43, "states_per_eV_and_atom": 0.516}, "r²SCAN with spin–orbit coupling": {"rho_lambda_1e-16_ohm_m2": 9.78, "ballistic_conductance_1e15_S_m2": {"(001)": 0.669, "(110)": 0.771, "(111)": 0.838, "mean over all planes": 0.767}, "area_of_both_spins_per_A2": 31.2, "mean_speed_1e5_m_s": 6.92, "states_per_eV_and_atom": 0.461}, "LAK": {"rho_lambda_1e-16_ohm_m2": 9.59, "ballistic_conductance_1e15_S_m2": {"(001)": 0.686, "(110)": 0.786, "(111)": 0.853, "mean over all planes": 0.782}, "area_of_both_spins_per_A2": 31.9, "mean_speed_1e5_m_s": 6.85, "states_per_eV_and_atom": 0.471}, "TASK": {"rho_lambda_1e-16_ohm_m2": 9.61, "ballistic_conductance_1e15_S_m2": {"(001)": 0.682, "(110)": 0.785, "(111)": 0.853, "mean over all planes": 0.78}, "area_of_both_spins_per_A2": 31.8, "mean_speed_1e5_m_s": 7.63, "states_per_eV_and_atom": 0.426}, "HSE06": {"rho_lambda_1e-16_ohm_m2": 9.51, "ballistic_conductance_1e15_S_m2": {"(001)": 0.698, "(110)": 0.793, "(111)": 0.858, "mean over all planes": 0.789}, "area_of_both_spins_per_A2": 32.1, "mean_speed_1e5_m_s": 8.31, "states_per_eV_and_atom": 0.393}}, "mean_rho_lambda": {"range_across_methods_as_percent_of_their_mean": 3.3, "over_copper's_in_the_same_functional": {"r²SCAN": 1.46, "PBEsol": 1.47, "RPBE": 1.42, "r²SCAN with spin–orbit coupling": 1.49, "LAK": 1.45, "TASK": 1.46, "HSE06": 1.44}}, "sheets_in_r²SCAN_at_0_K_with_at_least_1_percent_of_the_area": [{"copies": 1, "form": "open", "percent_of_the_area": 57.0, "mean_speed_1e5_m_s": 6.72}, {"copies": 1, "form": "open", "percent_of_the_area": 42.0, "mean_speed_1e5_m_s": 7.26}, {"copies": 1, "form": "closed, around holes", "percent_of_the_area": 1.2, "mean_speed_1e5_m_s": 3.98}], "percent_of_the_projected_states_within_0.1_eV_of_the_Fermi_level_in_r²SCAN": {"Sc s": 1, "Sc p": 1, "Sc d": 32, "Al s": 3, "Al p": 26, "Pd s": 5, "Pd p": 4, "Pd d": 29}, "notes_on_the_results": {"doubts": ["In PBEsol the program warned that its phonons hadn't converged with their meshes.", "Its lattice has imaginary harmonic phonons at 295 K in PBEsol, of up to 1.9i meV. Whether the real crystal keeps this structure wasn't calculated.", "In HSE06 the program warned of a possible lower state, with a gap or unpaired spins, though true metals can get that warning too. A search of the primitive cell found none."]}, "run_times": ["r²SCAN relaxation of the crystal, with a search for lower electronic states, in the DFT code (4 atoms): 24 s on 32 vCPUs (AMD EPYC).", "PBEsol relaxation of the crystal, with a search for lower electronic states, in the DFT code (4 atoms): 26 s on 32 vCPUs (AMD EPYC).", "RPBE relaxation of the crystal, with a search for lower electronic states, in the DFT code (4 atoms): 25 s on 32 vCPUs (AMD EPYC).", "r²SCAN Fermi surface, in the DFT code (4 atoms): 14 s on 16 vCPUs (AMD EPYC).", "PBEsol Fermi surface, in the DFT code (4 atoms): 11 s on 16 vCPUs (AMD EPYC).", "RPBE Fermi surface, in the DFT code (4 atoms): 9 s on 16 vCPUs (AMD EPYC).", "r²SCAN with spin–orbit coupling Fermi surface, in the DFT code (4 atoms): 14 s on 16 vCPUs (AMD EPYC).", "LAK Fermi surface, in the DFT code (4 atoms): 13 s on 16 vCPUs (AMD EPYC).", "TASK Fermi surface, in the DFT code (4 atoms): 10 s on 16 vCPUs (AMD EPYC).", "HSE06 Fermi surface, in the DFT code (4 atoms): 21 s on 16 vCPUs (AMD EPYC).", "HSE06 Fermi surface after a search for lower electronic states, in the DFT code (4 atoms): 120 s on 16 vCPUs (AMD EPYC)."]}